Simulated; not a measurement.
{"series": "added O, on bare ZrN(100)", "what_changes": "the coverage", "about": "These values are gathered from the members' own records, and the series may have further members that aren't given here. A pair of members is compared in the methods that have both. The methods disagree on it if two put it in opposite orders, each by more than any stated margin, and it's otherwise too close to tell if one is within that margin. Signs are counted likewise. A percentage is null where the mean size is within the margin. Agreement between methods doesn't show that they're right.", "quantities": [{"quantity": "the mean energy of 1/2 O₂(g) → O(surface), in eV", "methods_and_checks": ["r²SCAN+rVV10, on the lowest structures that a search on learned potentials and DFT's relaxations found. A mean or a change counts from the starting surface. RPBE and rev-vdW-DF2 are single points on the r²SCAN+rVV10 structures and lattice, and of those only rev-vdW-DF2 has dispersion. The cell keeps the untreated lattice, so a modified layer can be strained. Energies have no zero-point, thermal or spin–orbit terms, and none is a barrier. These values haven't been checked against measurements."], "members": [{"member": "1.2 per nm², or 1/8 for each (1×1) cell of the unreconstructed face", "note": "Back bonds broken in the cell: 1. Added atoms that lie beneath a neighbour: 0.", "r²SCAN+rVV10": -3.63, "RPBE": -3.22, "rev-vdW-DF2": -3.33}, {"member": "2.4 per nm², or 1/4 for each (1×1) cell of the unreconstructed face", "note": "Back bonds broken in the cell: 2. Added atoms that lie beneath a neighbour: 0.", "r²SCAN+rVV10": -3.68, "RPBE": -3.08, "rev-vdW-DF2": -3.35}, {"member": "4.8 per nm², or 1/2 for each (1×1) cell of the unreconstructed face", "note": "Back bonds broken in the cell: 12. Added atoms that lie beneath a neighbour: 0. Atoms other than H, N, O, S and halogens that lie over 1.2 Å from the starting places that they best match: 4 Zr (up to 2.0 Å).", "r²SCAN+rVV10": -4.31, "RPBE": -3.74, "rev-vdW-DF2": -3.91}, {"member": "7.2 per nm², or 3/4 for each (1×1) cell of the unreconstructed face", "note": "Back bonds broken in the cell: 12. Added atoms that lie beneath a neighbour: 0. Atoms other than H, N, O, S and halogens that lie over 1.2 Å from the starting places that they best match: 4 Zr (up to 2.1 Å). Its own record lists a doubt.", "r²SCAN+rVV10": -4.37, "RPBE": -3.72, "rev-vdW-DF2": -3.99}, {"member": "9.5 per nm², or 1 for each (1×1) cell of the unreconstructed face", "note": "Back bonds broken in the cell: 22. Added atoms that lie beneath a neighbour: 0. Atoms other than H, N, O, S and halogens that lie over 1.2 Å from the starting places that they best match: 6 Zr (up to 4.4 Å; 3 lifted by over 1.5 Å, and at most 4.4). New bonds among the surface's own atoms: 1 Zr–N. Its own record lists a doubt.", "r²SCAN+rVV10": -4.32, "RPBE": -3.75, "rev-vdW-DF2": -3.93}, {"member": "14.3 per nm², or 3/2 for each (1×1) cell of the unreconstructed face", "note": "Back bonds broken in the cell: 39. Added atoms that lie beneath a neighbour: 3. Atoms other than H, N, O, S and halogens that lie over 1.2 Å from the starting places that they best match: 12 Zr (up to 2.3 Å; 5 lifted by over 1.5 Å, and at most 1.9). With so many moved, another matching of the atoms could give far fewer broken and new bonds. New bonds among the surface's own atoms: 9 Zr–N and 1 N–N. Its own record lists a doubt.", "r²SCAN+rVV10": -3.98, "RPBE": -3.27, "rev-vdW-DF2": -3.62}, {"member": "19.1 per nm², or 2 for each (1×1) cell of the unreconstructed face", "note": "Back bonds broken in the cell: 47. Added atoms that lie beneath a neighbour: 5. Atoms other than H, N, O, S and halogens that lie over 1.2 Å from the starting places that they best match: 11 Zr (up to 3.8 Å; 7 lifted by over 1.5 Å, and at most 3.7). With so many moved, another matching of the atoms could give far fewer broken and new bonds. New bonds among the surface's own atoms: 7 Zr–N and 3 N–N. Formed, and still on the surface: 1 N₃. Its own record lists a doubt.", "r²SCAN+rVV10": -3.7, "RPBE": -3.04, "rev-vdW-DF2": -3.41}, {"member": "28.6 per nm², or 3 for each (1×1) cell of the unreconstructed face", "note": "Back bonds broken in the cell: 76. Added atoms that lie beneath a neighbour: 11. Atoms other than H, N, O, S and halogens that lie over 1.2 Å from the starting places that they best match: 12 Zr (up to 5.8 Å; 12 lifted by over 1.5 Å, and at most 5.7). With so many moved, another matching of the atoms could give far fewer broken and new bonds. New bonds among the surface's own atoms: 6 Zr–N and 8 N–N. Formed, and still on the surface: 4 N₃. Its own record lists a doubt.", "r²SCAN+rVV10": -3.38, "RPBE": -2.83, "rev-vdW-DF2": -3.17}], "agreement": {"margin": 0.03, "all methods": {"on_each_member's_sign": {"agree": 8, "disagree": 0}, "on_each_pair's_order": {"agree": 22, "disagree": 3, "too_close_to_tell": 3}}, "RPBE against r²SCAN+rVV10": {"on_each_member's_sign": {"agree": 8, "disagree": 0}, "on_each_pair's_order": {"agree": 22, "disagree": 2, "too_close_to_tell": 4}, "mean_difference": 0.59, "mean_absolute_difference_as_percent_of_the_mean_size": 15.0, "mean_absolute_difference_in_changes_between_members_as_percent_of_their_mean_size": 23.3}, "rev-vdW-DF2 against r²SCAN+rVV10": {"on_each_member's_sign": {"agree": 8, "disagree": 0}, "on_each_pair's_order": {"agree": 25, "disagree": 0, "too_close_to_tell": 3}, "mean_difference": 0.332, "mean_absolute_difference_as_percent_of_the_mean_size": 8.5, "mean_absolute_difference_in_changes_between_members_as_percent_of_their_mean_size": 16.7}}}, {"quantity": "the change of the work function, in eV", "methods_and_checks": ["r²SCAN+rVV10, on the lowest structures that a search on learned potentials and DFT's relaxations found. A mean or a change counts from the starting surface. RPBE and rev-vdW-DF2 are single points on the r²SCAN+rVV10 structures and lattice, and of those only rev-vdW-DF2 has dispersion. The cell keeps the untreated lattice, so a modified layer can be strained. Energies have no zero-point, thermal or spin–orbit terms, and none is a barrier. These values haven't been checked against measurements. A rebuilt layer's shift of levels depends on the structure that its search ended in, which all the methods share. In 76 such layers a second search moved it by a mean 22% (0.24 eV) in r²SCAN+rVV10, and by up to 2 eV, with a change of sign. It moved 78 plain overlayers' shifts by a mean 4%, and seven of those by 0.05 to 0.5 eV."], "members": [{"member": "1.2 per nm², or 1/8 for each (1×1) cell of the unreconstructed face", "r²SCAN+rVV10": 1.35, "RPBE": 1.38, "rev-vdW-DF2": 1.27}, {"member": "2.4 per nm², or 1/4 for each (1×1) cell of the unreconstructed face", "r²SCAN+rVV10": 1.02, "RPBE": 1.04, "rev-vdW-DF2": 0.94}, {"member": "4.8 per nm², or 1/2 for each (1×1) cell of the unreconstructed face", "r²SCAN+rVV10": 1.39, "RPBE": 1.42, "rev-vdW-DF2": 1.28}, {"member": "7.2 per nm², or 3/4 for each (1×1) cell of the unreconstructed face", "note": "Its own record lists a doubt.", "r²SCAN+rVV10": 1.72, "RPBE": 1.71, "rev-vdW-DF2": 1.58}, {"member": "9.5 per nm², or 1 for each (1×1) cell of the unreconstructed face", "note": "Its own record lists a doubt.", "r²SCAN+rVV10": 1.25, "RPBE": 1.31, "rev-vdW-DF2": 1.15}, {"member": "14.3 per nm², or 3/2 for each (1×1) cell of the unreconstructed face", "note": "Its own record lists a doubt.", "r²SCAN+rVV10": 2.88, "RPBE": 2.78, "rev-vdW-DF2": 2.6}, {"member": "19.1 per nm², or 2 for each (1×1) cell of the unreconstructed face", "note": "Its own record lists a doubt.", "r²SCAN+rVV10": 2.59, "RPBE": 2.5, "rev-vdW-DF2": 2.33}, {"member": "28.6 per nm², or 3 for each (1×1) cell of the unreconstructed face", "note": "Its own record lists a doubt.", "r²SCAN+rVV10": 2.67, "RPBE": 2.56, "rev-vdW-DF2": 2.4}], "agreement": {"margin": 0.03, "all methods": {"on_each_member's_sign": {"agree": 8, "disagree": 0}, "on_each_pair's_order": {"agree": 27, "disagree": 0, "too_close_to_tell": 1}}, "RPBE against r²SCAN+rVV10": {"on_each_member's_sign": {"agree": 8, "disagree": 0}, "on_each_pair's_order": {"agree": 28, "disagree": 0}, "mean_difference": -0.0212, "mean_absolute_difference_as_percent_of_the_mean_size": 3.0, "mean_absolute_difference_in_changes_between_members_as_percent_of_their_mean_size": 9.2}, "rev-vdW-DF2 against r²SCAN+rVV10": {"on_each_member's_sign": {"agree": 8, "disagree": 0}, "on_each_pair's_order": {"agree": 27, "disagree": 0, "too_close_to_tell": 1}, "mean_difference": -0.165, "mean_absolute_difference_as_percent_of_the_mean_size": 8.9, "mean_absolute_difference_in_changes_between_members_as_percent_of_their_mean_size": 11.8}}}, {"quantity": "the energy to take off NO(g), in eV", "methods_and_checks": ["r²SCAN+rVV10. Each value is one local removal from the lowest structure that a search found, with ligands from within 5 Å. What stays behind was only relaxed, so a value is an upper bound, and can jump by several eV between members with the atom that was within reach and how well its hole heals. All the methods share those structures, so their agreement doesn't make such a jump a trend in etching. None has been checked against a measurement. RPBE and rev-vdW-DF2 are single points on the r²SCAN+rVV10 structures and lattice, and of those only rev-vdW-DF2 has dispersion. The cell keeps the untreated lattice, so a modified layer can be strained. Energies have no zero-point, thermal or spin–orbit terms, and none is a barrier."], "members": [{"member": "1.2 per nm², or 1/8 for each (1×1) cell of the unreconstructed face", "note": "Bonds cut: 5 Zr–N and 1 Zr–O. It had none of its 1 ligand, and took 1 from other atoms.", "r²SCAN+rVV10": 8.28, "RPBE": 6.99, "rev-vdW-DF2": 7.76}, {"member": "2.4 per nm², or 1/4 for each (1×1) cell of the unreconstructed face", "note": "Bonds cut: 5 Zr–N and 2 Zr–O. It had none of its 1 ligand, and took 1 from other atoms.", "r²SCAN+rVV10": 6.47, "RPBE": 5.22, "rev-vdW-DF2": 5.7}, {"member": "4.8 per nm², or 1/2 for each (1×1) cell of the unreconstructed face", "note": "Bonds cut: 4 Zr–N and 2 Zr–O. It had none of its 1 ligand, and took 1 from other atoms.", "r²SCAN+rVV10": 11.05, "RPBE": 9.5, "rev-vdW-DF2": 10.47}, {"member": "7.2 per nm², or 3/4 for each (1×1) cell of the unreconstructed face", "note": "Bonds cut: 4 Zr–N and 3 Zr–O. It had none of its 1 ligand, and took 1 from other atoms. Its own record lists a doubt.", "r²SCAN+rVV10": 8.8, "RPBE": 7.04, "rev-vdW-DF2": 8.04}, {"member": "9.5 per nm², or 1 for each (1×1) cell of the unreconstructed face", "note": "Bonds cut: 3 Zr–N and 2 Zr–O. It had none of its 1 ligand, and took 1 from other atoms. Its own record lists a doubt.", "r²SCAN+rVV10": 9.59, "RPBE": 7.96, "rev-vdW-DF2": 8.77}, {"member": "14.3 per nm², or 3/2 for each (1×1) cell of the unreconstructed face", "note": "Bonds cut: 3 Zr–N, 1 N–N and 4 Zr–O. It had none of its 1 ligand, and took 1 from other atoms. Its own record lists a doubt.", "r²SCAN+rVV10": 7.55, "RPBE": 5.53, "rev-vdW-DF2": 7.15}, {"member": "19.1 per nm², or 2 for each (1×1) cell of the unreconstructed face", "note": "Bonds cut: 2 Zr–N, 1 N–N and 3 Zr–O. It had none of its 1 ligand, and took 1 from other atoms. Its own record lists a doubt.", "r²SCAN+rVV10": 3.74, "RPBE": 2.06, "rev-vdW-DF2": 3.51}, {"member": "28.6 per nm², or 3 for each (1×1) cell of the unreconstructed face", "note": "Bonds cut: 4 Zr–N and 3 Zr–O. It had none of its 1 ligand, and took 1 from other atoms. Its own record lists a doubt.", "r²SCAN+rVV10": 6.13, "RPBE": 4.89, "rev-vdW-DF2": 5.73}], "agreement": {"margin": 0.03, "all methods": {"on_each_member's_sign": {"agree": 8, "disagree": 0}, "on_each_pair's_order": {"agree": 27, "disagree": 0, "too_close_to_tell": 1}}, "RPBE against r²SCAN+rVV10": {"on_each_member's_sign": {"agree": 8, "disagree": 0}, "on_each_pair's_order": {"agree": 28, "disagree": 0}, "mean_difference": -1.55, "mean_absolute_difference_as_percent_of_the_mean_size": 20.2, "mean_absolute_difference_in_changes_between_members_as_percent_of_their_mean_size": 12.2}, "rev-vdW-DF2 against r²SCAN+rVV10": {"on_each_member's_sign": {"agree": 8, "disagree": 0}, "on_each_pair's_order": {"agree": 27, "disagree": 0, "too_close_to_tell": 1}, "mean_difference": -0.56, "mean_absolute_difference_as_percent_of_the_mean_size": 7.3, "mean_absolute_difference_in_changes_between_members_as_percent_of_their_mean_size": 9.3}}}, {"quantity": "the energy to take off Zr(g), in eV", "methods_and_checks": ["r²SCAN+rVV10. Each value is one local removal from the lowest structure that a search found, with ligands from within 5 Å. What stays behind was only relaxed, so a value is an upper bound, and can jump by several eV between members with the atom that was within reach and how well its hole heals. All the methods share those structures, so their agreement doesn't make such a jump a trend in etching. None has been checked against a measurement. RPBE and rev-vdW-DF2 are single points on the r²SCAN+rVV10 structures and lattice, and of those only rev-vdW-DF2 has dispersion. The cell keeps the untreated lattice, so a modified layer can be strained. Energies have no zero-point, thermal or spin–orbit terms, and none is a barrier."], "members": [{"member": "2.4 per nm², or 1/4 for each (1×1) cell of the unreconstructed face", "note": "Bonds cut: 5 Zr–N and 1 Zr–O.", "r²SCAN+rVV10": 8.57, "RPBE": 7.84, "rev-vdW-DF2": 9.19}, {"member": "4.8 per nm², or 1/2 for each (1×1) cell of the unreconstructed face", "note": "Bonds cut: 2 Zr–N and 2 Zr–O. With the rest in its lowest known form it would be 9.44 eV in r²SCAN+rVV10.", "r²SCAN+rVV10": 10.31, "RPBE": 9.44, "rev-vdW-DF2": 10.73}, {"member": "7.2 per nm², or 3/4 for each (1×1) cell of the unreconstructed face", "note": "Bonds cut: 5 Zr–N and 1 Zr–O. With the rest in its lowest known form it would be 10.37 eV in r²SCAN+rVV10. Its own record lists a doubt.", "r²SCAN+rVV10": 10.66, "RPBE": 9.28, "rev-vdW-DF2": 11.19}, {"member": "9.5 per nm², or 1 for each (1×1) cell of the unreconstructed face", "note": "Bonds cut: 5 Zr–N and 1 Zr–O. Its own record lists a doubt.", "r²SCAN+rVV10": 10.86, "RPBE": 9.72, "rev-vdW-DF2": 11.41}, {"member": "14.3 per nm², or 3/2 for each (1×1) cell of the unreconstructed face", "note": "Bonds cut: 2 Zr–N and 4 Zr–O. With the rest in its lowest known form it would be 12.69 eV in r²SCAN+rVV10. Its own record lists a doubt.", "r²SCAN+rVV10": 13.93, "RPBE": 12.01, "rev-vdW-DF2": 13.72}, {"member": "19.1 per nm², or 2 for each (1×1) cell of the unreconstructed face", "note": "Bonds cut: 4 Zr–N and 3 Zr–O. Its own record lists a doubt.", "r²SCAN+rVV10": 13.87, "RPBE": 11.89, "rev-vdW-DF2": 13.74}, {"member": "28.6 per nm², or 3 for each (1×1) cell of the unreconstructed face", "note": "Bonds cut: 6 Zr–O. Its own record lists a doubt.", "r²SCAN+rVV10": 15.0, "RPBE": 11.98, "rev-vdW-DF2": 14.68}], "agreement": {"margin": 0.03, "all methods": {"on_each_member's_sign": {"agree": 7, "disagree": 0}, "on_each_pair's_order": {"agree": 18, "disagree": 1, "too_close_to_tell": 2}}, "RPBE against r²SCAN+rVV10": {"on_each_member's_sign": {"agree": 7, "disagree": 0}, "on_each_pair's_order": {"agree": 19, "disagree": 1, "too_close_to_tell": 1}, "mean_difference": -1.58, "mean_absolute_difference_as_percent_of_the_mean_size": 13.3, "mean_absolute_difference_in_changes_between_members_as_percent_of_their_mean_size": 33.2}, "rev-vdW-DF2 against r²SCAN+rVV10": {"on_each_member's_sign": {"agree": 7, "disagree": 0}, "on_each_pair's_order": {"agree": 20, "disagree": 0, "too_close_to_tell": 1}, "mean_difference": 0.209, "mean_absolute_difference_as_percent_of_the_mean_size": 3.3, "mean_absolute_difference_in_changes_between_members_as_percent_of_their_mean_size": 16.8}}}, {"quantity": "the energy to take off ZrO₂(g), in eV", "methods_and_checks": ["r²SCAN+rVV10. Each value is one local removal from the lowest structure that a search found, with ligands from within 5 Å. What stays behind was only relaxed, so a value is an upper bound, and can jump by several eV between members with the atom that was within reach and how well its hole heals. All the methods share those structures, so their agreement doesn't make such a jump a trend in etching. None has been checked against a measurement. RPBE and rev-vdW-DF2 are single points on the r²SCAN+rVV10 structures and lattice, and of those only rev-vdW-DF2 has dispersion. The cell keeps the untreated lattice, so a modified layer can be strained. Energies have no zero-point, thermal or spin–orbit terms, and none is a barrier."], "members": [{"member": "2.4 per nm², or 1/4 for each (1×1) cell of the unreconstructed face", "note": "Bonds cut: 5 Zr–N and 4 Zr–O. It had none of its 2 ligands, and took 2 from other atoms.", "r²SCAN+rVV10": 7.21, "RPBE": 5.3, "rev-vdW-DF2": 6.63}, {"member": "4.8 per nm², or 1/2 for each (1×1) cell of the unreconstructed face", "note": "Bonds cut: 2 Zr–N and 2 Zr–O. It had 2 of its 2 ligands already. With the rest in its lowest known form it would be 9.43 eV in r²SCAN+rVV10.", "r²SCAN+rVV10": 10.94, "RPBE": 9.1, "rev-vdW-DF2": 10.4}, {"member": "7.2 per nm², or 3/4 for each (1×1) cell of the unreconstructed face", "note": "Bonds cut: 5 Zr–N and 7 Zr–O. It had 1 of its 2 ligands, but by the net change it left 1 of those behind, and took 2 from other atoms. Its own record lists a doubt.", "r²SCAN+rVV10": 9.36, "RPBE": 6.69, "rev-vdW-DF2": 8.66}, {"member": "9.5 per nm², or 1 for each (1×1) cell of the unreconstructed face", "note": "Bonds cut: 1 Zr–N and 4 Zr–O. It had 2 of its 2 ligands already. Its own record lists a doubt.", "r²SCAN+rVV10": 9.67, "RPBE": 7.43, "rev-vdW-DF2": 8.95}, {"member": "14.3 per nm², or 3/2 for each (1×1) cell of the unreconstructed face", "note": "Bonds cut: 2 Zr–N and 4 Zr–O. It had 2 of its 2 ligands already. Its own record lists a doubt.", "r²SCAN+rVV10": 8.83, "RPBE": 6.1, "rev-vdW-DF2": 8.09}, {"member": "19.1 per nm², or 2 for each (1×1) cell of the unreconstructed face", "note": "Bonds cut: 1 Zr–N and 8 Zr–O. It had 2 of its 2 ligands, but by the net change it left 1 of those behind, and took 1 from other atoms. Its own record lists a doubt.", "r²SCAN+rVV10": 9.43, "RPBE": 6.49, "rev-vdW-DF2": 8.62}, {"member": "28.6 per nm², or 3 for each (1×1) cell of the unreconstructed face", "note": "Bonds cut: 10 Zr–O. It had 2 of its 2 ligands, but by the net change it left 1 of those behind, and took 1 from other atoms. Its own record lists a doubt.", "r²SCAN+rVV10": 10.62, "RPBE": 7.66, "rev-vdW-DF2": 9.72}], "agreement": {"margin": 0.03, "all methods": {"on_each_member's_sign": {"agree": 7, "disagree": 0}, "on_each_pair's_order": {"agree": 20, "disagree": 1}}, "RPBE against r²SCAN+rVV10": {"on_each_member's_sign": {"agree": 7, "disagree": 0}, "on_each_pair's_order": {"agree": 20, "disagree": 1}, "mean_difference": -2.47, "mean_absolute_difference_as_percent_of_the_mean_size": 26.2, "mean_absolute_difference_in_changes_between_members_as_percent_of_their_mean_size": 39.2}, "rev-vdW-DF2 against r²SCAN+rVV10": {"on_each_member's_sign": {"agree": 7, "disagree": 0}, "on_each_pair's_order": {"agree": 20, "disagree": 1}, "mean_difference": -0.713, "mean_absolute_difference_as_percent_of_the_mean_size": 7.6, "mean_absolute_difference_in_changes_between_members_as_percent_of_their_mean_size": 10.5}}}]}